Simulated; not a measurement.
{"material": "amorphous Al₇₀Si₃₀ oxide", "family": "silicate, aluminate and oxynitride glasses", "design": {"Al": 70, "Mg": 0, "Sr": 0, "La": 0, "Y": 0, "Sc": 0, "Ta": 0, "Ti": 0, "nitrogen": 0}, "nominal_atomic_percent": {"Al": 26.41, "Si": 11.32, "O": 62.26}, "method": "One small cell of this glass, which a learned potential quenched from the melt. r²SCAN in the DFT code relaxed the atoms without spin, in a cell whose volume the potential had set, and HSE06 was run on the result. A gap lies between a cell's highest filled and lowest empty levels at Γ, so tail and defect states count. The formation energy is from the elements' crystals and O₂ and N₂ molecules, with no correction. The quench is many orders of magnitude faster than any real melt's, and the glass has no hydrogen or pores, so a deposited film may be denser or lighter. This composition may crystallise or unmix when it is really melted.", "check_against_measurements": "None of these values has been checked against measurements.", "atoms_in_the_cell": {"Al": 20, "O": 48, "Si": 9}, "shows_crystalline_order": false, "formation_energy_ev_per_atom": -3.043, "r2scan_gap_ev": 4.028, "hse06_gap_ev": 5.136, "relaxation": {"converged": true, "steps": 5, "energy_change_ev": -0.06, "largest_force_left_ev_per_angstrom": 0.015}, "structure_from_the_learned_potential": {"cubic_cell_side_angstrom": 9.873, "positions_angstrom": {"Al": [[8.874, 9.375, 7.428], [8.599, 2.759, 0.623], [3.841, 0.297, 8.256], [7.641, 4.827, 2.747], [9.735, 8.287, 0.465], [8.14, 4.236, 7.166], [9.076, 5.767, 0.214], [3.316, 1.124, 1.26], [6.309, 8.939, 9.513], [9.1, 0.497, 3.059], [7.72, 8.171, 2.204], [0.782, 4.767, 7.628], [5.755, 2.331, 8.566], [5.643, 4.987, 6.593], [4.248, 7.104, 8.543], [6.541, 1.331, 1.431], [7.197, 7.221, 6.962], [2.202, 5.902, 0.781], [0.911, 1.081, 8.746], [5.983, 6.896, 4.084]], "O": [[3.197, 6.749, 1.842], [4.02, 4.531, 6.968], [6.929, 9.454, 1.181], [9.746, 2.294, 9.335], [5.437, 0.389, 4.972], [0.323, 0.784, 4.324], [1.346, 6.302, 7.069], [5.248, 5.397, 4.742], [3.504, 4.199, 2.985], [4.734, 2.845, 4.819], [9.458, 8.947, 2.053], [7.371, 8.501, 8.2], [9.719, 3.974, 6.297], [7.663, 9.428, 3.697], [7.0, 2.327, 9.867], [5.44, 0.515, 9.006], [7.411, 5.573, 6.327], [2.588, 0.946, 9.344], [5.254, 7.92, 2.903], [9.802, 9.424, 9.031], [6.111, 4.042, 2.737], [4.903, 1.579, 1.782], [2.802, 0.888, 5.255], [4.41, 1.565, 7.111], [3.293, 9.298, 1.589], [0.298, 6.119, 4.731], [8.465, 4.471, 1.211], [2.108, 2.048, 2.097], [1.928, 3.704, 8.3], [9.081, 4.997, 8.503], [1.228, 3.708, 4.018], [7.81, 0.322, 6.252], [7.42, 6.587, 3.074], [4.437, 3.266, 9.249], [1.396, 8.487, 5.415], [1.453, 4.513, 1.45], [3.294, 5.712, 9.208], [5.626, 6.504, 7.645], [5.032, 7.771, 0.21], [3.586, 8.528, 7.86], [8.219, 7.258, 0.626], [8.269, 1.742, 2.094], [6.503, 7.955, 5.443], [6.586, 3.453, 7.375], [9.069, 7.764, 6.601], [0.668, 0.597, 6.97], [0.739, 6.752, 0.25], [8.512, 4.148, 4.042]], "Si": [[2.057, 3.56, 2.61], [4.177, 7.988, 1.702], [0.607, 7.177, 5.946], [4.314, 1.44, 5.49], [1.308, 0.257, 5.458], [3.451, 4.201, 8.419], [6.867, 9.564, 5.132], [0.026, 4.496, 4.705], [4.885, 4.047, 3.75]]}}, "structure_relaxed_by_dft": {"cubic_cell_side_angstrom": 9.873, "positions_angstrom": {"Al": [[8.883, 9.364, 7.443], [8.593, 2.74, 0.639], [3.842, 0.295, 8.265], [7.615, 4.829, 2.74], [9.768, 8.277, 0.472], [8.139, 4.248, 7.162], [9.104, 5.751, 0.221], [3.321, 1.114, 1.281], [6.293, 8.945, 9.519], [9.119, 0.5, 3.065], [7.742, 8.178, 2.191], [0.801, 4.784, 7.611], [5.753, 2.333, 8.585], [5.637, 4.99, 6.591], [4.237, 7.111, 8.535], [6.53, 1.325, 1.455], [7.192, 7.224, 6.963], [2.229, 5.878, 0.781], [0.933, 1.086, 8.748], [5.954, 6.915, 4.074]], "O": [[3.208, 6.724, 1.854], [4.016, 4.525, 6.955], [6.937, 9.451, 1.177], [9.738, 2.266, 9.357], [5.452, 0.41, 4.961], [0.331, 0.812, 4.335], [1.355, 6.313, 7.047], [5.26, 5.392, 4.731], [3.504, 4.196, 2.97], [4.735, 2.845, 4.818], [9.473, 8.947, 2.057], [7.364, 8.504, 8.207], [9.717, 3.994, 6.288], [7.673, 9.435, 3.702], [6.993, 2.328, 0.02], [5.427, 0.528, 9.037], [7.407, 5.578, 6.322], [2.598, 0.966, 9.346], [5.214, 7.956, 2.916], [9.813, 9.418, 9.035], [6.099, 4.025, 2.716], [4.899, 1.541, 1.841], [2.815, 0.884, 5.239], [4.414, 1.562, 7.112], [3.238, 9.274, 1.54], [0.266, 6.13, 4.721], [8.475, 4.464, 1.22], [2.103, 2.039, 2.117], [1.926, 3.707, 8.296], [9.096, 4.996, 8.498], [1.211, 3.72, 4.002], [7.815, 0.317, 6.269], [7.398, 6.596, 3.063], [4.423, 3.26, 9.261], [1.394, 8.492, 5.395], [1.458, 4.49, 1.436], [3.299, 5.707, 9.192], [5.618, 6.51, 7.631], [5.021, 7.778, 0.205], [3.581, 8.536, 7.86], [8.254, 7.249, 0.629], [8.264, 1.738, 2.112], [6.495, 7.965, 5.442], [6.589, 3.465, 7.391], [9.069, 7.764, 6.6], [0.688, 0.598, 6.968], [0.764, 6.731, 0.241], [8.493, 4.154, 4.035]], "Si": [[2.057, 3.555, 2.614], [4.15, 7.989, 1.698], [0.603, 7.184, 5.926], [4.323, 1.44, 5.496], [1.323, 0.263, 5.453], [3.457, 4.19, 8.406], [6.877, 9.569, 5.134], [0.005, 4.511, 4.691], [4.88, 4.041, 3.741]]}}, "run_times": ["a learned potential's quench at 7 K/ps in LAMMPS, 4 melts to a run, 4 runs (400 to 403 atoms): 4,822 to 4,927 s each on 4 vCPUs (AMD EPYC).", "a learned potential's quench of 6 small cells in LAMMPS (82 atoms): 160 s on 4 vCPUs (AMD EPYC).", "r²SCAN relaxation, 6 runs (77 to 82 atoms): 11 to 61 s each on 16 vCPUs (AMD EPYC, Intel Xeon).", "r²SCAN single point, 6 runs (77 to 82 atoms): 4 to 6 s each on 16 vCPUs (AMD EPYC, Intel Xeon).", "HSE06 single point, 6 runs (77 to 82 atoms): 12 to 13 s each on 16 vCPUs (AMD EPYC)."]}